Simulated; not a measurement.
{"material": "Fd-3m HfW₂(110) on Ima2 Ca₂Ga₂O₅(010)", "family": "metals on semiconductors and insulators", "design": {"substrate": "Ca2Ga2O5", "film": "HfW2", "fit": 1}, "method": "One abrupt interface between two stoichiometric slabs in vacuum, at 0 K, with the film strained to the substrate. Indices are on the axes of each space group's standard setting. Each crystal was relaxed beforehand in r²SCAN+rVV10 in VASP. The learned potential PET-MAD ranked its faces and endings, and with D3 chose the arrangement, and but for magnetic metals and some other magnets set the film's thinning and inner displacements and each slab's far face, which DFT holds as they are. r²SCAN+rVV10 in our DFT code (PAW, 480 eV, dipole correction) relaxed up to 6 Å on each side of the interface, and the same atoms of each slab alone, for up to three pairs of endings. The values are those of the pair with the highest work of separation less the cost of its two cuts, which is the potential's less what the bare slabs gain in DFT. Band edges are those of the unstrained bulk crystals in HSE06, plus any spin–orbit shift from r²SCAN in VASP, lined up by the atoms' potentials in each slab's middle, and followed to the interface along any field there.", "check_against_measurements": {"summary": "The barriers were compared with published measurements on 249 pairs, whatever face was measured and with a pair's two barriers related by its measured gap, and were 0.45 eV off for electrons and 0.53 for holes (root mean square), with the largest misses on wide gaps. Their differences between two substrates under one metal beat predicting none, though for electrons only narrowly without the gaps of over 5 eV, but those between two metals on one substrate didn't: they were 0.44 eV off against 0.38, though 70% of those measured at 0.2 eV or more had the right sign. The works were compared with those of 62 pairs, mostly from liquid drops on ceramics or glass and then raised by 28% (the median by which the solid metals' calculated surface energies exceed their liquids' measured surface tensions), and were 0.76 J/m² too high on average, most of all on nitrides, SiC and diamond, and their differences were worse than predicting none (1.04 against 0.54 J/m²). The dipole is unchecked. Where two metals' barriers were calculated to differ by 0.65 eV or more, the measured difference was typically a third of that, so a ranking of metals is the calculation's, and may not hold in real contacts. The 25 electron barriers that were calculated at 0.6 eV or less, with 1.5 eV or more for holes, were 0.5 eV too low on average. About a fifth of the library was added after this comparison: most of its magnets, ordered alloys and semimetals, every crystal of over 24 atoms, and those with Pr, Nd or a noble gas. Eleven electron barriers with those metals, seven of them Cr's, were then 0.77 eV off, or 0.43 without Cr on BN, which was 2.2 eV too low. Three more were stopped unfinished.", "properties": {"electron barrier": {"bar": "missed, with an error in a change of substrate of 0.63 eV, against a bar of 0.40 and 1.31 for predicting no change", "least_change_taken_as_resolved": "0.65 eV"}, "hole barrier": {"bar": "missed, with an error in a change of substrate of 0.80 eV, against a bar of 0.40 and 1.71 for predicting no change", "least_change_taken_as_resolved": "0.8 eV"}}, "failed": {"a barrier's change between two metals on one substrate": "an error of 0.44 eV, against a bar of 0.40 and 0.38 for predicting no change", "work of separation": "an error in a change of 1.04 J/m², against a bar of 0.45 and 0.54 for predicting no change"}}, "known_limit": "Against measurements of liquid metals on crystals with a gap, this method's works of separation did worse than predicting no change. They are those of ideal, clean faces, and can be many times the measured ones, above all on diamond, SiC and nitrides. Our DFT code often warns that a k-mesh, which is shifted off Γ, lacks the crystal's symmetry. For 107 bulk crystals with that warning, the HSE06 gaps were within 0.1 eV of VASP's. Its effect on the slabs is untested.", "warnings": ["Nothing tests how far the two crystals would react in time, or whether this interface could be grown. Other faces, endings or oxygen contents can give very different values."], "caution": "Some of these results are doubtful; see the notes after them.", "substrate": {"formula": "Ca2Ga2O5", "space_group": "Ima2", "lattice_lengths_A": [14.574, 5.57, 5.346], "face": "(010)", "cells_in_the_ending": 1, "outer_planes_before_relaxing": "O₂, GaO₃ at 1.0 Å, Ca₄Ga₂ at 1.4 Å, GaO₃ at 1.9 Å (the cut goes through a plane of O₄, and leaves it partly filled, with O₂)", "on_the_relaxed_bare_face": "each element's outermost atom lies at a depth of 0.0 Å for O, 0.8 Å for Ca and 1.0 Å for Ga", "hse06_gap_eV": 4.0, "r2scan_rvv10_gap_without_spin_orbit_coupling_eV": 2.94, "spin_orbit_coupling_included": true, "bare_ionisation_energy_eV": 7.38, "bare_electron_affinity_eV": 3.37}, "film": {"formula": "HfW2", "space_group": "Fd-3m", "lattice_lengths_A": [7.558, 7.558, 7.558], "face": "(110)", "cells_in_the_ending": 1, "outer_planes_before_relaxing": "Hf₂W₂, W₂ at 1.3 Å, Hf₂W₂ at 2.7 Å", "on_the_relaxed_bare_face": "each element's outermost atom lies at a depth of 0.0 Å for W and 0.1 Å for Hf", "note": "The lattice lengths are the unstrained crystal's, and the bare levels the strained film's.", "bare_work_function_eV": 4.32}, "fit": "2 cells of HfW₂(110) on 1 of Ca₂Ga₂O₅(010), with [1-10] along [001], in 77.9 Å² and 186 atoms; the film is strained by +0.0% and −3.6% in the plane and +1.5% along its normal", "values": {"electron_barrier_eV": 0.56, "hole_barrier_eV": 3.45, "work_of_separation_J_per_m2": 3.37, "shortest_distance_across_A": 1.99, "interface_dipole_eV": 0.38}, "standard_errors": {}, "definitions": {"electron_barrier_eV": "The substrate's conduction edge less the Fermi level.", "hole_barrier_eV": "The Fermi level less the substrate's valence edge.", "work_of_separation_J_per_m2": "The energy to part the interface into two relaxed slabs, with the film still strained.", "shortest_distance_across_A": "The shortest distance between an atom of the substrate and one of the film.", "interface_dipole_eV": "How far joining raises the film's levels against the substrate's, from where a common vacuum level puts them."}, "search": ["the learned potential PET-MAD, with D3's dispersion, relaxed 80 placings of 9 pairs of endings, and has a work of separation of 3.24 J/m² for this one", "Ca₂Ga₂O₅ ends, before relaxing and in one cell of its face, in O₂, GaO₃ at 1.0 Å, Ca₄Ga₂ at 1.4 Å, GaO₃ at 1.9 Å (the cut goes through a plane of O₄, and leaves it partly filled, with O₂)", "HfW₂ ends, before relaxing and in one cell of its face, in Hf₂W₂, W₂ at 1.3 Å, Hf₂W₂ at 2.7 Å"], "other_endings": ["in the same DFT with Ca₂Ga₂O₅ ending in another arrangement of the same planes, which ranks 0.37 J/m² behind: electron barrier 0.12 eV, hole barrier 3.88 eV, dipole +0.92 eV and work of separation 2.96 J/m², with a bare ionisation energy of 7.27 eV for Ca₂Ga₂O₅ and W–O nearest across (its joined cell's furthest atom, of O, moved 1.52 Å; less sure, for charge in r²SCAN's own bands, a rearranged joined cell and the start of a reaction or of mixing)", "in the same DFT with Ca₂Ga₂O₅ ending in O₂, GaO₃ at 0.9 Å, Ca₄Ga₂ at 1.4 Å, GaO₃ at 1.8 Å (the cut goes through a plane of O₄, and leaves it partly filled, with O₂), which ranks 0.44 J/m² behind: electron barrier 0.59 eV, hole barrier 3.42 eV, dipole +0.47 eV and work of separation 2.89 J/m², with a bare ionisation energy of 7.26 eV for Ca₂Ga₂O₅ and W–O nearest across (its joined cell's furthest atom, of O, moved 0.96 Å; less sure, for the start of a reaction or of mixing)"], "bonding": "shortest distance across 1.99 Å (Hf–O, the film's atom first); contacts within 1.17 times their covalent radii and 0.7 Å of both atoms' shortest: Hf–O 9.0 per nm² at 1.99–2.24 Å, W–O 6.4 per nm² at 2.04–2.29 Å, Hf–Ga 1.3 per nm² at 2.69 Å, W–Ga 1.3 per nm² at 2.81 Å", "structure": {"cell_A": [[5.346, 0.0, 0.0], [0.0, 14.574, 0.0], [0.0, 0.0, 46.08]], "symbols": "O O O O O Ga Ca Ca Ga Ga Ca Ca Ga O O O O O O O O O O Ga Ca Ca Ga Ga Ca Ca Ga O O O O O O O O O O Ga Ca Ca Ga Ga Ca Ca Ga O O O O O O O O O O Ga Ca Ca Ga Ga Ca Ca Ga O O O O O O O O O O Ga Ca Ca Ga Ga Ca Ca Ga O O O O O O O O O O Ga Ca Ca Ga Ga Ca Ca Ga O O O O O O O O O O Ga Ca Ca Ga Ga Ca Ca Ga O O O O O W W Hf Hf W W W W Hf Hf W W W W Hf Hf W W W W Hf Hf W W W W Hf Hf W W W W Hf Hf W W W W Hf Hf W W W W Hf Hf W W W W Hf Hf W W W W Hf Hf W W", "substrate_atoms": 126, "positions_from_the_learned_potential_A": [[4.29, 14.5, 6.78], [4.29, 7.37, 6.78], [0.68, 10.93, 7.18], [2.55, 2.04, 7.46], [2.55, 5.25, 7.46], [2.34, 10.93, 7.77], [0.13, 1.56, 7.66], [0.13, 5.73, 7.66], [2.95, 0.21, 7.96], [2.95, 7.08, 7.96], [5.26, 12.88, 7.97], [5.26, 8.99, 7.97], [2.39, 3.65, 8.28], [3.02, 12.47, 8.33], [3.02, 9.39, 8.33], [0.48, 3.65, 8.55], [1.37, 7.2, 9.04], [1.37, 0.09, 9.04], [4.04, 0.4, 9.48], [4.04, 6.89, 9.48], [3.25, 3.64, 9.96], [0.22, 9.33, 10.29], [0.21, 12.54, 10.29], [5.13, 3.64, 10.28], [2.69, 8.83, 10.51], [2.7, 13.03, 10.51], [0.08, 7.3, 10.67], [0.08, 14.57, 10.67], [2.65, 5.68, 10.87], [2.65, 1.61, 10.87], [5.16, 10.93, 11.07], [0.3, 5.21, 11.08], [0.3, 2.08, 11.08], [3.29, 10.93, 11.36], [4.08, 14.36, 12.04], [4.08, 7.5, 12.04], [1.4, 7.5, 12.1], [1.4, 14.36, 12.1], [0.63, 10.93, 12.78], [2.92, 2.05, 13.07], [2.92, 5.24, 13.07], [2.5, 10.93, 13.07], [0.02, 1.56, 13.31], [0.02, 5.73, 13.31], [2.75, 0.0, 13.46], [2.75, 7.29, 13.46], [0.02, 13.01, 13.61], [0.02, 8.85, 13.61], [2.5, 3.64, 13.85], [2.92, 12.52, 13.86], [2.92, 9.34, 13.86], [0.63, 3.64, 14.15], [1.4, 7.07, 14.83], [1.4, 0.21, 14.83], [4.08, 0.21, 14.88], [4.08, 7.07, 14.88], [3.3, 3.64, 15.56], [0.25, 9.34, 15.85], [0.25, 12.52, 15.85], [5.18, 3.64, 15.86], [2.69, 8.85, 16.1], [2.69, 13.01, 16.1], [0.08, 7.29, 16.25], [0.08, 0.0, 16.25], [2.69, 5.73, 16.4], [2.69, 1.56, 16.4], [5.18, 10.93, 16.64], [0.25, 5.24, 16.64], [0.25, 2.05, 16.64], [3.3, 10.93, 16.93], [4.08, 14.36, 17.61], [4.08, 7.5, 17.61], [1.4, 7.5, 17.67], [1.4, 14.36, 17.67], [0.63, 10.93, 18.35], [2.92, 2.05, 18.64], [2.92, 5.24, 18.64], [2.5, 10.93, 18.64], [0.02, 1.56, 18.88], [0.02, 5.73, 18.88], [2.75, 0.0, 19.03], [2.75, 7.29, 19.03], [0.02, 13.01, 19.18], [0.02, 8.85, 19.18], [2.5, 3.64, 19.42], [2.92, 12.52, 19.43], [2.92, 9.34, 19.43], [0.63, 3.64, 19.72], [1.44, 7.04, 20.43], [1.43, 0.22, 20.48], [4.1, 0.26, 20.43], [4.09, 7.11, 20.47], [3.28, 3.61, 21.12], [0.31, 9.24, 21.42], [0.24, 12.54, 21.53], [5.14, 3.61, 21.36], [2.69, 8.85, 21.7], [2.65, 12.97, 21.64], [0.11, 7.27, 21.84], [0.05, 0.14, 21.81], [2.8, 5.73, 21.84], [2.67, 1.59, 22.02], [5.16, 10.83, 22.12], [0.14, 5.25, 22.05], [0.27, 2.14, 22.31], [3.33, 10.89, 22.47], [3.95, 14.4, 23.09], [4.15, 7.55, 23.3], [1.48, 7.3, 23.34], [1.3, 14.52, 23.43], [0.64, 10.81, 23.78], [3.11, 2.06, 24.23], [2.88, 5.07, 24.04], [2.52, 11.25, 24.34], [0.09, 1.66, 24.61], [0.54, 5.17, 24.18], [2.77, 0.12, 24.69], [2.91, 6.98, 24.64], [5.2, 12.86, 24.1], [0.25, 8.8, 24.7], [3.16, 3.69, 25.23], [4.87, 9.71, 26.74], [2.44, 9.58, 25.26], [1.28, 3.31, 25.8], [0.08, 13.07, 26.22], [0.02, 5.86, 26.15], [2.7, 4.78, 39.3], [0.04, 1.59, 39.29], [2.7, 2.24, 38.05], [0.03, 4.13, 38.05], [1.37, 6.82, 38.24], [4.04, 6.82, 38.24], [0.03, 1.36, 36.79], [2.7, 5.0, 36.79], [0.03, 5.92, 35.45], [2.7, 7.74, 35.45], [4.04, 3.18, 35.39], [1.37, 3.18, 35.39], [2.7, 5.01, 34.06], [0.03, 1.36, 34.06], [2.7, 2.27, 32.71], [0.03, 4.09, 32.71], [1.37, 6.83, 32.71], [4.04, 6.83, 32.71], [0.02, 1.36, 31.35], [2.7, 5.0, 31.36], [0.04, 5.92, 30.0], [2.72, 7.73, 29.97], [4.02, 3.15, 29.99], [1.33, 3.16, 29.98], [2.69, 5.02, 28.66], [5.32, 1.31, 28.59], [2.57, 2.26, 27.4], [5.33, 4.02, 27.33], [1.42, 6.78, 27.34], [3.98, 6.76, 27.34], [2.7, 12.06, 39.3], [0.04, 8.88, 39.29], [2.7, 9.52, 38.05], [0.03, 11.41, 38.05], [1.37, 14.11, 38.24], [4.04, 14.11, 38.24], [0.03, 8.65, 36.79], [2.7, 12.29, 36.79], [0.03, 13.2, 35.45], [2.7, 0.45, 35.45], [4.04, 10.47, 35.39], [1.37, 10.47, 35.39], [2.7, 12.29, 34.06], [0.03, 8.65, 34.06], [2.7, 9.56, 32.71], [0.03, 11.38, 32.71], [1.37, 14.11, 32.71], [4.04, 14.11, 32.71], [0.04, 8.64, 31.32], [2.7, 12.3, 31.36], [0.04, 13.23, 30.03], [2.69, 0.44, 29.99], [4.05, 10.47, 30.02], [1.38, 10.45, 29.96], [2.73, 12.29, 28.62], [0.06, 8.62, 28.51], [2.8, 9.51, 27.21], [0.01, 11.49, 27.51], [1.42, 14.16, 27.32], [3.95, 14.18, 27.24]], "relaxed_positions_A": [[4.29, 14.5, 6.78], [4.29, 7.37, 6.78], [0.68, 10.93, 7.18], [2.55, 2.04, 7.46], [2.55, 5.25, 7.46], [2.34, 10.93, 7.77], [0.13, 1.56, 7.66], [0.13, 5.73, 7.66], [2.95, 0.21, 7.96], [2.95, 7.08, 7.96], [5.26, 12.88, 7.97], [5.26, 8.99, 7.97], [2.39, 3.65, 8.28], [3.02, 12.47, 8.33], [3.02, 9.39, 8.33], [0.48, 3.65, 8.55], [1.37, 7.2, 9.04], [1.37, 0.09, 9.04], [4.04, 0.4, 9.48], [4.04, 6.89, 9.48], [3.25, 3.64, 9.96], [0.22, 9.33, 10.29], [0.21, 12.54, 10.29], [5.13, 3.64, 10.28], [2.69, 8.83, 10.51], [2.7, 13.03, 10.51], [0.08, 7.3, 10.67], [0.08, 14.57, 10.67], [2.65, 5.68, 10.87], [2.65, 1.61, 10.87], [5.16, 10.93, 11.07], [0.3, 5.21, 11.08], [0.3, 2.08, 11.08], [3.29, 10.93, 11.36], [4.08, 14.36, 12.04], [4.08, 7.5, 12.04], [1.4, 7.5, 12.1], [1.4, 14.36, 12.1], [0.63, 10.93, 12.78], [2.92, 2.05, 13.07], [2.92, 5.24, 13.07], [2.5, 10.93, 13.07], [0.02, 1.56, 13.31], [0.02, 5.73, 13.31], [2.75, 0.0, 13.46], [2.75, 7.29, 13.46], [0.02, 13.01, 13.61], [0.02, 8.85, 13.61], [2.5, 3.64, 13.85], [2.92, 12.52, 13.86], [2.92, 9.34, 13.86], [0.63, 3.64, 14.15], [1.4, 7.07, 14.83], [1.4, 0.21, 14.83], [4.08, 0.21, 14.88], [4.08, 7.07, 14.88], [3.3, 3.64, 15.56], [0.25, 9.34, 15.85], [0.25, 12.52, 15.85], [5.18, 3.64, 15.86], [2.69, 8.85, 16.1], [2.69, 13.01, 16.1], [0.08, 7.29, 16.25], [0.08, 0.0, 16.25], [2.69, 5.73, 16.4], [2.69, 1.56, 16.4], [5.18, 10.93, 16.64], [0.25, 5.24, 16.64], [0.25, 2.05, 16.64], [3.3, 10.93, 16.93], [4.08, 14.36, 17.61], [4.08, 7.5, 17.61], [1.4, 7.5, 17.67], [1.4, 14.36, 17.67], [0.63, 10.93, 18.35], [2.92, 2.05, 18.64], [2.92, 5.24, 18.64], [2.5, 10.93, 18.64], [0.02, 1.56, 18.88], [0.02, 5.73, 18.88], [2.75, 0.0, 19.03], [2.75, 7.29, 19.03], [0.02, 13.01, 19.18], [0.02, 8.85, 19.18], [2.5, 3.64, 19.42], [2.92, 12.52, 19.43], [2.92, 9.34, 19.43], [0.63, 3.64, 19.72], [1.44, 7.03, 20.41], [1.43, 0.23, 20.45], [4.11, 0.26, 20.39], [4.11, 7.11, 20.43], [3.28, 3.61, 21.11], [0.33, 9.24, 21.39], [0.25, 12.52, 21.49], [5.14, 3.61, 21.36], [2.67, 8.85, 21.71], [2.63, 12.95, 21.67], [0.11, 7.27, 21.85], [0.06, 0.14, 21.81], [2.83, 5.74, 21.85], [2.68, 1.58, 22.03], [5.15, 10.82, 22.1], [0.13, 5.25, 22.06], [0.27, 2.13, 22.29], [3.32, 10.87, 22.41], [3.96, 14.38, 23.03], [4.12, 7.58, 23.24], [1.46, 7.29, 23.33], [1.31, 14.53, 23.4], [0.61, 10.81, 23.77], [3.11, 2.05, 24.2], [2.9, 5.06, 24.0], [2.49, 11.25, 24.34], [0.12, 1.68, 24.61], [0.6, 5.12, 24.19], [2.8, 0.14, 24.69], [2.92, 6.98, 24.63], [5.2, 12.86, 24.08], [0.23, 8.82, 24.72], [3.23, 3.7, 25.21], [4.78, 9.76, 26.68], [2.37, 9.6, 25.29], [1.34, 3.32, 25.81], [0.1, 13.05, 26.2], [0.02, 5.9, 26.11], [2.68, 4.79, 39.32], [0.02, 1.6, 39.31], [2.68, 2.25, 38.07], [0.01, 4.14, 38.07], [1.35, 6.83, 38.26], [4.02, 6.84, 38.27], [0.01, 1.38, 36.82], [2.68, 5.02, 36.82], [0.01, 5.93, 35.47], [2.68, 7.75, 35.47], [4.02, 3.2, 35.42], [1.34, 3.2, 35.41], [2.68, 5.02, 34.09], [0.01, 1.37, 34.09], [2.68, 2.29, 32.73], [0.01, 4.11, 32.73], [1.34, 6.84, 32.73], [4.02, 6.84, 32.73], [-0.0, 1.37, 31.37], [2.68, 5.01, 31.37], [0.01, 5.93, 30.01], [2.7, 7.76, 29.99], [3.99, 3.18, 29.99], [1.32, 3.18, 30.0], [2.67, 5.05, 28.67], [5.31, 1.32, 28.59], [2.54, 2.29, 27.4], [5.3, 4.04, 27.34], [1.39, 6.79, 27.33], [3.94, 6.78, 27.29], [2.68, 12.07, 39.32], [0.02, 8.89, 39.31], [2.68, 9.54, 38.07], [0.01, 11.43, 38.07], [1.35, 14.12, 38.26], [4.02, 14.12, 38.27], [0.01, 8.66, 36.82], [2.68, 12.3, 36.82], [0.01, 13.22, 35.47], [2.68, 0.46, 35.47], [4.02, 10.48, 35.42], [1.34, 10.48, 35.41], [2.68, 12.31, 34.09], [0.01, 8.66, 34.09], [2.68, 9.57, 32.73], [0.01, 11.39, 32.73], [1.34, 14.13, 32.73], [4.02, 14.13, 32.73], [0.02, 8.64, 31.33], [2.68, 12.31, 31.37], [0.02, 13.24, 30.04], [2.67, 0.47, 30.0], [4.03, 10.49, 30.01], [1.36, 10.47, 29.97], [2.7, 12.32, 28.64], [0.03, 8.6, 28.56], [2.78, 9.53, 27.26], [-0.01, 11.49, 27.5], [1.41, 14.16, 27.32], [3.93, 14.19, 27.21]], "largest_force_eV_per_A": 0.061}, "notes_on_the_results": {"warnings": ["Ca₂Ga₂O₅'s bare levels, and so the dipole, are those of its partly filled plane, and may be far from a real surface's. So may the line-up, where the crystals hardly bond.", "The joined cell has rearranged, moving an atom of O in Ca₂Ga₂O₅ by 3.7 Å, and another search could end elsewhere.", "The crystals have begun to react or mix, and the values include that. These atoms have lost at least half of their shortest bonds to their own crystal, and are bonded to the other: 3 O of Ca₂Ga₂O₅ (from Ga to Hf) and 1 O of Ca₂Ga₂O₅ (from Ga to W)."]}, "run_times": ["structure search with the learned potential PET-MAD and D3 (186 atoms): 1,186 s on 16 vCPUs (AMD EPYC).", "r²SCAN+rVV10 potentials and edges of a bulk crystal in our DFT code (18 atoms): 12 s on 16 vCPUs (AMD EPYC).", "HSE06 band edges of a bulk crystal in our DFT code (18 atoms): 12 s on 60 vCPUs (AMD EPYC).", "r²SCAN+rVV10 relaxation of a slab in our DFT code, 7 runs (60 to 186 atoms): 105 to 1,258 s each on 16 vCPUs (AMD EPYC, Intel Xeon).", "r²SCAN+rVV10 single point of a slab in our DFT code, 7 runs (60 to 186 atoms): 42 to 661 s each on 16 vCPUs (AMD EPYC, Intel Xeon)."]}